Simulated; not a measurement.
{"film": "amorphous In–Ga–Zn oxide (In:Ga:Zn = 2:2:1)", "defect": "one added F", "series": "Added F atoms in amorphous In–Ga–Zn oxide (In:Ga:Zn = 2:2:1), from site to site", "method": "Plane-wave PAW DFT in our DFT code, at the one k-point (¼, ¼, ¼) and at the film's own fixed lattice. r²SCAN found the structures, with the middle of a smooth cutoff at 330 eV in the searches and then at 540 eV. HSE06, DD-PBE0 and HISS are single points at those structures, at 510 eV. DD-PBE0 has 1/ε∞ = 0.278 of exact exchange, by the film's calculated ε∞, and HISS is a double range-separated hybrid. An even number of electrons was relaxed without spin, and then tested for a lower magnetic state in r²SCAN, but not in the hybrids. \"HSE06, relaxed\" is no single point, but has each structure converged again in HSE06. At each charge DFT relaxed starting structures about the site. Where a first round of those gave a form of the wanted sort, with an even number of electrons, a learned potential proposed more. The lowest form of that sort was taken, which needn't be the lowest in the cell. Where hops were searched, it then settled, step by step, into any lower minimum that it reaches with its charge kept, either over less than 0.2 eV or, if that minimum is no hop away, by a way no higher than its lowest hop. The film wasn't annealed about it. Only the ion F⁻ was searched, between the film's atoms or in the place of an O that it pushes out. The first starts lay within about 3.5 Å of the chosen O, and were followed wherever they relaxed to. A hop moves the defect by over 1.5 Å, or changes which anions are bonded to each other. It keeps its charge all the way, and in r²SCAN has a barrier back of at least 0.15 eV. Ways on which the charge leaves for a band weren't aimed at, and don't count. A move of under 2.5 Å counts only if the ion both loses a metal and gains one. Changing places with an O was hardly searched. A hop may only cross the void that it's in, and leaving that can take several times as much, so the lowest doesn't show how mobile it is. A hop's barrier is r²SCAN's highest saddle over the start, with no zero-point energy or correction for images. Where it has several, those within 0.1 eV of that one were tested too, and some lower ones, as where its prefactor is large. Its rate adds the waiting time over any of them that lengthens the wait by a quarter or more in some method. An untested one may still be the slowest. A rate is along that one way, and counts no time in any minimum but the start. A hop's end may fall further. A single hop may be undone, so these aren't the activation energies of diffusion. Climbing-image nudged elastic bands (NEBs) ran towards the likeliest neighbouring minima. A saddle was sought at each hump, and any that converged was relaxed down both sides, until saddles, or NEBs with no hump, joined the two ends, or a few rounds had run. The lowest hops found are given, with each sort of end in turn. Rates are from harmonic transition-state theory with quantum modes and no thermal expansion, times Skodje and Truhlar's tunnelling factor for a parabolic barrier. A prefactor is one saddle's rate divided by exp(−barrier/kT), so it includes the zero-point energy, which the barrier leaves out. Every method's rate has r²SCAN's prefactor, in which any other mode within 15 cm⁻¹ of zero counts as 15. The modes are the whole cell's, at the lower cutoff. Structures and charges are r²SCAN's. A way that was still unjoined after a few rounds of NEBs was dropped, unless those put it under every joined hop, in which case more were run. In, Ga and Zn count as bonded to O, F or N within 2.65, 2.35 and 2.5 Å, and to Cl within 0.35 more. Two anions are bonded within 2.1 Å, or 2.3 with Cl. A metal's count of O leaves out an added O₂. Its bond to O is broken or made if it passes that length by 0.15 Å on both sides.", "film's_making": "The film is modelled by 8 cubic, periodic and stoichiometric cells of 168 atoms, with no surface and no hydrogen of their own. A learned potential cooled each from a melt, at 10 K/ps from 1,900 to 700 K, at no pressure. r²SCAN relaxed the cells to zero pressure, though a cube keeps a shear stress of about 1 GPa, and aged them: it put a vacancy (neutral, and +2) or a proton at each O, or a hydride beside each metal atom, relaxed, undid that and relaxed again, and kept any form that was over 0.04 eV lower with no O–O or metal–metal bond. A wider search can still find lower ones. A sputtered or ALD film isn't made so, and its structure may differ.", "known_errors": "At 14 sites of seven such defects in two compositions, r²SCAN's search was repeated with about twice the starts and paths. Two, of F and Cl in an O's place, found lower starts and hadn't ended. Of the others' 14 lowest barriers, eight stayed within 0.05 eV, and six fell, by 3 to 23%, so a lower hop is often missed. Converged again in cells four times as large, in r²SCAN at the lower cutoff, 13 barriers moved by 0.06 eV (root mean square; 4% of their mean), and one of them by about 20%. Another, which moves 26 atoms, didn't converge there. At the same structures, 94 r²SCAN barriers, none of them O₂'s, differed in VASP by 0.05 eV (root mean square; 4% of their mean), and the oxide ion's by 9%. Against the RPA at the same structures, 131 barriers of F, Cl, N₂ and the oxide ion differed by 8% in r²SCAN, 4% in HSE06, 5% in DD-PBE0 and 14% in HISS (root mean squares, over their mean of 1.3 eV). These defects' prefactors weren't tested, and nor was the harmonic approximation.", "lab_check": "We know of no measured barrier or rate that is surely this defect's, so these values are unchecked.", "cell": {"atoms": "In28 Ga28 Zn14 O98", "side_Å": 12.85, "film's_density_g/cm³": 5.88}, "site": "cell 7, site 162, an O that was chosen at random, apart from its cell's others", "charges": [{"charge": "−1", "start": {"it_is": "a fluoride ion", "its_anions": [{"atom": "F", "its_metals_(and_how_many_O_each_has)": "Ga at 2.15 Å (4 O), Ga at 2.25 Å (4 O), In at 2.27 Å (4 O)", "Bader_charge_e": -0.81}]}, "search": "21 relaxations at neighbouring places, 27 NEBs and 39 saddles, some of which may be the same", "hops": [{"hop": "F moves to another place", "its_move_Å": 3.31, "its_metals": {"kept": "In", "lost": "Ga2", "gained": "In2"}, "saddles_on_the_way": 2, "film's_change": {"furthest_move": "F by 3.31 Å", "move_over_0.5_Å": "1 F, 2 O, 1 Ga and 1 In", "bonds_broken": "1 In–O and 2 Ga–O", "bonds_made": "1 In–O and 2 Ga–O"}, "saddle": {"its_unstable_mode_moves_most": "F", "its_anions": [{"atom": "F", "its_metals_(and_how_many_O_each_has)": "In at 2.09 Å (5 O), In at 2.31 Å (5 O)", "Bader_charge_e": -0.82}], "atoms_within_3.5_Å_of_the_moving_F_xyz": "F 0.00 0.00 0.00; In -1.84 0.59 0.78; In 2.17 -0.20 -0.76; O 1.73 -1.68 0.74; O 0.81 0.03 -2.40; Ga -0.29 1.53 -2.10; O -1.70 1.74 -0.98; Ga 0.17 -1.99 1.72; O -1.08 -0.84 2.27; O 2.20 1.63 0.37; Ga -0.34 -1.45 -2.63; O -2.01 -0.92 -2.10; O -0.88 2.00 2.14; In 0.65 2.99 0.85; Ga 1.46 -3.04 -0.52"}, "end": {"it_is": "a fluoride ion", "its_anions": [{"atom": "F", "its_metals_(and_how_many_O_each_has)": "In at 2.14 Å (5 O), In at 2.31 Å (6 O), In at 2.41 Å (5 O)", "Bader_charge_e": -0.81}]}, "end_over_the_start_eV": {"r²SCAN": 0.42, "HSE06": 0.48, "DD-PBE0": 0.47, "HISS": 0.47, "HSE06, relaxed": 0.5}, "barrier_eV": {"r²SCAN": 0.58, "HSE06": 0.63, "DD-PBE0": 0.64, "HISS": 0.68, "HSE06, relaxed": 0.68}, "barrier's_range_across_methods": {"eV": 0.1, "percent_of_their_mean": 15}, "notes": ["It has no rates, as the start or the saddle has another imaginary mode, or the saddle none."]}, {"hop": "F moves to another place", "its_move_Å": 4.04, "its_metals": {"kept": "none", "lost": "InGa2", "gained": "GaZn"}, "saddles_on_the_way": 1, "film's_change": {"furthest_move": "F by 4.04 Å", "move_over_0.5_Å": "1 F and 1 Ga", "bonds_broken": "2 Ga–O and 1 Zn–O", "bonds_made": "2 In–O and 2 Ga–O"}, "saddle": {"its_unstable_mode_moves_most": "F", "its_anions": [{"atom": "F", "its_metals_(and_how_many_O_each_has)": "Zn at 1.96 Å (4 O), Ga at 2.05 Å (4 O)", "Bader_charge_e": -0.79}], "atoms_within_3.5_Å_of_the_moving_F_xyz": "F 0.00 0.00 0.00; Zn -1.60 1.13 -0.07; Ga 1.54 0.85 -1.06; O 0.36 2.31 -0.63; O -0.73 -2.39 0.19; O 2.40 -0.69 -0.57; Ga 0.10 -1.97 1.82; O -1.55 1.86 1.79; O -2.95 -0.32 0.50; O 1.80 -1.36 2.09; O 1.15 0.89 -2.90; Ga -2.56 -2.10 0.25; O -1.24 -1.26 2.91", "imaginary_wavenumber_cm⁻¹": 88}, "end": {"it_is": "a fluoride ion", "its_anions": [{"atom": "F", "its_metals_(and_how_many_O_each_has)": "Zn at 1.99 Å (4 O), Ga at 2.15 Å (5 O)", "Bader_charge_e": -0.81}]}, "end_over_the_start_eV": {"r²SCAN": 0.19, "HSE06": 0.22, "DD-PBE0": 0.23, "HISS": 0.29, "HSE06, relaxed": 0.28}, "barrier_eV": {"r²SCAN": 0.9, "HSE06": 0.95, "DD-PBE0": 0.97, "HISS": 1.08, "HSE06, relaxed": 1.0}, "barrier's_range_across_methods": {"eV": 0.19, "percent_of_their_mean": 19}, "zero-point_change_eV": -0.02, "rates": {"100 °C": {"prefactor_THz": 6.4, "log10_of_the_rate_per_second": {"r²SCAN": 0.7, "HSE06": 0.0, "DD-PBE0": -0.3, "HISS": -1.8, "HSE06, relaxed": -0.7}, "range_in_decades": 2.5}, "250 °C": {"prefactor_THz": 5.9, "log10_of_the_rate_per_second": {"r²SCAN": 4.1, "HSE06": 3.6, "DD-PBE0": 3.4, "HISS": 2.3, "HSE06, relaxed": 3.2}, "range_in_decades": 1.8}, "400 °C": {"prefactor_THz": 5.7, "log10_of_the_rate_per_second": {"r²SCAN": 6.0, "HSE06": 5.7, "DD-PBE0": 5.5, "HISS": 4.6, "HSE06, relaxed": 5.3}, "range_in_decades": 1.4}}}], "barriers_of_the_other_hops_that_were_found,_in_r²SCAN_at_the_lower_cutoff_eV": [0.92, 1.38, 1.41, 1.85], "notes": ["r²SCAN's search also met a minimum 0.12 eV under the start, with the defect 2.0 Å away and 11 of the atoms moved by over 0.5 Å."]}], "note_on_the_runs": "A run of rough relaxations has up to four, with the time of all and the steps of the longest.", "run_times": ["rough r²SCAN relaxations of a search, in our DFT code, 6 runs (169 atoms): 199 to 968 s each on 4 vCPUs (AMD EPYC).", "rough r²SCAN bands, with their saddles and descents, in our DFT code, 27 runs (169 atoms): 527 to 9,689 s each on 4 vCPUs (AMD EPYC, AMD EPYC 9755, Intel Xeon).", "r²SCAN saddle search and single point, in our DFT code, 2 runs (169 atoms): 256 to 293 s each on 8 vCPUs (AMD EPYC 9755).", "single points in HSE06, DD-PBE0, HISS, with the search for lower states, in our DFT code, 4 runs (169 atoms): 39 to 52 s each on one H100.", "HSE06 saddle search and single point, in our DFT code, 2 runs (169 atoms): 30 to 37 s each on one H100.", "r²SCAN relaxation and single point, in our DFT code, 2 runs (169 atoms): 220 to 298 s each on 8 vCPUs (AMD EPYC 9755).", "HSE06 relaxation and single point, in our DFT code, 2 runs (169 atoms): 30 to 46 s each on one H100.", "the whole cell's rough r²SCAN force constants, by finite differences, in our DFT code, 3 runs (169 atoms): 207 to 248 s each on one H100."]}